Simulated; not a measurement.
{"reaction": "SiCl(CH3)3 + CH3OH → SiCl(CH3)2(OCH3) + CH4", "what": "Protolysis in the gas: the CH3O of CH3OH takes the place of CH3 on Si, and that leaves with its H.", "about": "One reaction of two uncharged molecules in the gas. The first is a precursor for atomic layer or chemical vapour deposition, a fragment of one or the product of its earlier exchanges, and the other a co-reactant, etchant, by-product or radical that it may meet. Such reactions run where doses overlap, and are only analogues of those on a surface. The reaction was listed by rule, so the same pair may react faster in another way, and its molecules may never have been made. Each is taken as a monomer, though some, such as BH3 and many of Al's, dimerise. Formulas show which atoms are joined, and no multiple bonds.", "method": {"program": "PySCF 2.15.1, in Gaussian basis sets with density fitting. Elements beyond Kr have scalar-relativistic core potentials, and lighter ones no relativity.", "search": "The learned potential OrbMol-v2 searched each molecule's shapes, conformers and spins. It sought the path from random guesses with the bonds half made, and by drawing the free molecules together, and followed each saddle down on both sides. Isomers of one complex are taken to interconvert freely.", "structures": "The lowest few forms of each molecule and the lowest path's saddles were relaxed in ωB97X-D3(BJ), in def2-TZVP with def2-SVP on C and H. So were that path's intermediates, and the reactants' complex and the deepest one where the potential binds them by over 34 kJ/mol, in one whole spin. That functional also gave the harmonic vibrations (by finite differences), the dipoles, the Mayer bond orders and the Hirshfeld charges, whose free atoms are spherical, spin-restricted Hartree–Fock ones.", "energies": "Single points on those structures in def2-TZVPD, with no counterpoise correction. ωB97M-V is the main method, and each molecule has the spin that is lowest in it. Open shells are unrestricted, and so is a singlet saddle, pair's complex or molecule with a partly filled d shell, where ωB97X-D3(BJ) finds that lower. Those states were tested for stability only in that functional, from which the others start. The d⁰ molecules of Cr, Ru and Os were tested too, unless a doubt says otherwise, but are taken as open shells only where all four functionals prefer that by 8 kJ/mol or more, since exact exchange favours it. Other singlet molecules are restricted and untested. r²SCAN has no exact exchange, and usually puts barriers too low. Spin–orbit coupling is left out, but for the levels of free O, OH and halogen atoms, which are from separate first-order PBE0 runs in our DFT code.", "CCSD(T)": "On restricted Hartree–Fock orbitals with a frozen core, in def2-TZVPP, plus MP2's change on going to def2-QZVPP. It isn't extrapolated to a complete basis. Transition metals' outer s and p shells, and the d shells of Ga to Br and In to I, are correlated in these valence bases with no counterpoise correction, which overbinds their saddles and complexes (by up to 26 kJ/mol, or 39%, in a few tests in MP2).", "thermal_terms": "Ideal gases at 1 bar, of rigid rotors with unscaled harmonic vibrations, each in one conformer. The entropy of modes under about 100 cm⁻¹ is damped by Grimme's formula. All the methods share these terms.", "rates": "Transition-state theory from the free reactants over each saddle, with Eckart's tunnelling. That is in series with their meeting, as hard spheres 5 Å across, and with the products' parting, by detailed balance with such a meeting (or for a single product, with its falling apart at kT/h). They're forward rates, in the limit of high pressure, with any complex in a steady state. An error of 10 kJ/mol changes one eightfold at 300 °C. The shared entropies' error can be tenfold too, and isn't in the spread."}, "known_errors": ["Against measurements on small molecules, ωB97M-V missed three of our five marks. Its reaction enthalpies are off by 7 kJ/mol on average (8%) in 27 cases with no transition metal, which passed, and by 20 (24%) in 14 with one, which missed. Its 16 rates of abstraction are off threefold on average, which passed. Its 12 other rates are off twentyfold, and their changes between like cases by 106%, which missed. The worst are its only two of transition metals: Ti(NMe2)4 with NH3 is ten million times too slow, for no known reason, and Fe(CO)4 with H2, which changes spin, 20,000 times too fast. Its 20 activation energies are off by 7 kJ/mol (42%), which missed. In that order CCSD(T), which lacks that Ti case, is off by 6%, 16%, elevenfold, eightfold and 21%. Four more cases have no calculated rate. Nearly all the rates are of silanes and germanes, and none is of Mo, W, Ru, Rh or Ir, nor of an exchange between centres, a silylation, an addition to an oxo or a transfer of O.", "In 47 random cases with a rate, most of them small, a separate search from other random starts gave one over ten times higher in 1 (2%), by 300,000 times, and over ten times lower in 2.", "DFT refines only the potential's lowest saddle for a stage, unless that fails. "], "molecules": {"SiCl(CH3)3": {"spin": "singlet", "reacting_bonds": ["Si–C 1.86 Å, order 1.15"], "charges_e": ["Si +0.39"], "dipole_D": 2.32, "symmetry_number": 3}, "CH3OH": {"spin": "singlet", "reacting_bonds": ["H–O 0.96 Å, order 0.98"], "dipole_D": 1.78, "symmetry_number": 1}, "SiCl(CH3)2(OCH3)": {"spin": "singlet", "reacting_bonds": ["Si–O 1.64 Å, order 1.19"], "charges_e": ["Si +0.43"], "dipole_D": 1.84, "symmetry_number": 1}, "CH4": {"spin": "singlet", "reacting_bonds": ["H–C 1.10 Å, order 1.00"], "dipole_D": 0.0, "symmetry_number": 12}}, "reaction_enthalpy_at_298_K_kJ_mol": {"ωB97M-V": -111.9, "PW6B95-D3(BJ)": -113.1, "PBE0-D3(BJ)": -104.3, "r²SCAN-D4": -114.4, "CCSD(T)": -112.8, "range": "10.1 kJ/mol, 9% of their mean size", "signs": "agree"}, "of_which_zero_point_kJ_mol": -1.6, "reaction_entropy_at_298_K_J_mol_K": -10.8, "ωB97M-V_reaction_free_energy_at_1_bar_kJ_mol": {"100 °C": -107.4, "200 °C": -105.6, "300 °C": -103.6, "400 °C": -101.5}, "paths": [{"whole_spin": "singlet", "tries": 128, "path": "The lowest found. A lower one may exist.", "stages": [{"saddle_between": "the reactants' complex and the products' complex, by descents on the potential, whose saddle is like this one", "imaginary_mode_cm-1": "1080i", "enthalpy_over_the_free_reactants_at_298_K_kJ_mol": {"ωB97M-V": 154.9, "PW6B95-D3(BJ)": 156.1, "PBE0-D3(BJ)": 151.1, "r²SCAN-D4": 145.4, "CCSD(T)": 160.9, "range": "15.5 kJ/mol, 10% of their mean size", "signs": "agree"}, "of_which_zero_point_kJ_mol": -3.3, "entropy_at_298_K_J_mol_K": -159.0, "parting": ["Si–C 2.21 Å, order 0.69", "H–O 1.10 Å, order 0.56"], "forming": ["Si–O 1.82 Å, order 0.71", "H–C 1.51 Å, order 0.32"], "charge_on_the_first_reactants_atoms_e": -0.15, "structure_Å": "C 0.00 0.00 0.00; H 0.00 0.46 -1.00; H 0.25 0.79 0.72; H -1.01 -0.38 0.20; Si 1.31 -1.33 0.04; C -0.18 -2.84 -0.58; H -0.69 -2.77 0.39; H -0.90 -2.50 -1.35; H -0.01 -3.93 -0.73; C 1.78 -2.26 1.59; H 2.71 -2.82 1.40; H 1.01 -2.97 1.93; H 2.00 -1.54 2.39; Cl 2.99 0.07 0.13; C 3.33 -2.45 -1.75; H 3.35 -2.92 -2.74; H 3.64 -3.17 -0.97; H 3.99 -1.57 -1.72; O 1.99 -1.99 -1.50; H 1.13 -2.66 -1.31"}]}], "rates": {"°C": [100, 200, 300, 400], "log10_rate_constant_cm3_per_molecule_and_s": {"ωB97M-V": [-36.1, -31.6, -28.6, -26.5], "PW6B95-D3(BJ)": [-36.3, -31.7, -28.7, -26.6], "PBE0-D3(BJ)": [-35.6, -31.2, -28.3, -26.2], "r²SCAN-D4": [-34.8, -30.6, -27.7, -25.7], "CCSD(T)": [-37.0, -32.3, -29.2, -26.9], "range": [2.2, 1.7, 1.5, 1.2]}, "ωB97M-V_log10_chance_per_collision": [-26.8, -22.3, -19.4, -17.3], "ωB97M-V_limited_at_300_°C_by": "a saddle", "ωB97M-V_tunnelling_factor_at_the_highest_saddle": [2.3, 1.6, 1.4, 1.3]}, "run_times": ["search over shapes, conformers and spins, with the learned potential OrbMol-v2, 4 runs (5 to 15 atoms): 9 to 35 s each on 4 vCPUs (AMD EPYC, Intel Xeon).", "ωB97X-D3(BJ) relaxations and vibrations, and single points in four functionals, in PySCF, 2 runs (14 to 15 atoms): 279 to 385 s each on 8 vCPUs (AMD EPYC, Intel Xeon).", "ωB97X-D3(BJ) relaxations and vibrations, and single points in four functionals, in PySCF, 2 runs (5 to 6 atoms): 15 to 31 s each on 4 vCPUs (AMD EPYC).", "search for a reaction's path, with the learned potential OrbMol-v2, 2 runs (20 atoms): 446 to 615 s each on 16 vCPUs (AMD EPYC).", "ωB97X-D3(BJ) saddle search and vibrations, and single points in four functionals, in PySCF (20 atoms): 1,013 s on 8 vCPUs (AMD EPYC).", "CCSD(T) in a triple-zeta basis, and MP2 in that and a quadruple-zeta one, in PySCF (20 atoms): 2,598 s on 32 vCPUs (AMD EPYC).", "CCSD(T) in a triple-zeta basis, and MP2 in that and a quadruple-zeta one, in PySCF, 2 runs (14 to 15 atoms): 504 to 1,347 s each on 16 vCPUs (AMD EPYC, Intel Xeon).", "CCSD(T) in a triple-zeta basis, and MP2 in that and a quadruple-zeta one, in PySCF, 2 runs (5 to 6 atoms): 7 to 21 s each on 4 vCPUs (AMD EPYC)."]}